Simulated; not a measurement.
{"formula": "V12NiSn3", "space_group": "Pmmm", "property": "magnetic ground state among collinear orders", "method": {"name": "r²SCAN", "program": "dft", "known_error": "On metals of V to Ni other than oxides and halides in our tests, it told rightly whether a magnet has a net moment or is an antiferromagnet in 82 of 96, made strong magnets' net moments 14% too large on average, and gave moments to 13 of 22 that have no magnetic order. Its competing phases and elements may have used any of our builds. Put on one zero, their energies agreed within 0.13 meV per atom in nine of ten, but about one magnetic run in fifty ended in another state."}, "notes": ["The moments are spins alone, and a site's is that within a sphere whose radius is about 0.4 of its atom's shortest bond.", "A label such as V1 counts that element's sites, in the structure's order.", "The values with spin–orbit coupling rest on a further run, with no atom moved and the spins started along c. All the others leave it out.", "Plain r²SCAN's moments in the antiferromagnetic metals that we tested were about right where the measured ones are large, but 1 to 2 μB too high where those are about 2 μB or less. Plain r²SCAN also gives moments, small or large, to many metals that have no magnetic order."], "caution": "Some of these results are doubtful; see the notes after them.", "structure": {"cell": {"a": 4.912, "b": 4.923, "c": 9.857}, "sites": [["V", "2m", 0, 0.2633, 0], ["V", "2n", 0, 0.2462, 0.5], ["V", "2s", 0.5, 0, 0.1163], ["V", "2s", 0.5, 0, 0.3715], ["V", "4x", 0.256, 0.5, 0.2355], ["Ni", "1f", 0.5, 0.5, 0], ["Sn", "1h", 0.5, 0.5, 0.5], ["Sn", "2q", 0, 0, 0.2484]], "relaxed_in": "r²SCAN", "starting_structure": "a guess, made by putting other elements into a known structure and scaling its cell"}, "values": {"magnetic_order": "antiferromagnetic", "kind_of_order_is_decided_in_this_method": true, "net_moment_μB_per_formula_unit": 0.0, "site_moments_μB": {"V1": [0.95, -0.95], "V2": [1.27, -1.27], "V3": [1.05, -1.05], "V4": [1.29, -1.29], "V5": [1.2, -1.2, 0.98, -0.98]}, "with_spin_orbit": {"sizes_of_spin_moments_μB": {"V": {"from": 0.95, "to": 1.29}}}, "without_it_on_the_same_k_points": {"sizes_of_spin_moments_μB": {"V": {"from": 0.95, "to": 1.29}}}, "list_of_orders": [{"order": "spins opposed in none of the V3–V3 pairs at 2.21 Å, none of the V1–V1 pairs at 2.27 Å, none of the V5–V5 pairs at 2.33 Å, all of the V2–V2 pairs at 2.36 Å, all of the V3–V4 pairs at 2.48 Å and all of the Ni–V1 pairs at 2.69 Å (0.6 to 1.0 μB on V and 0.2 μB on Ni)", "energy_meV_per_magnetic_atom": -11.7}, {"order": "spins opposed in none of the V3–V3 pairs at 2.21 Å, all of the V1–V1 pairs at 2.27 Å, none of the V5–V5 pairs at 2.33 Å, all of the V2–V2 pairs at 2.36 Å, all of the V3–V4 pairs at 2.48 Å and half of the Ni–V1 pairs at 2.69 Å (0.5 to 1.1 μB on V and 0.5 μB on Ni)", "energy_meV_per_magnetic_atom": -10.5}, {"order": "the ground state's order (spins opposed in all of the V3–V3 pairs at 2.21 Å, all of the V1–V1 pairs at 2.27 Å, all of the V5–V5 pairs at 2.33 Å, all of the V2–V2 pairs at 2.36 Å and all of the V3–V4 pairs at 2.48 Å)", "energy_meV_per_magnetic_atom": -6.7}, {"order": "spins opposed in none of the V3–V3 pairs at 2.21 Å, none of the V1–V1 pairs at 2.27 Å, none of the V5–V5 pairs at 2.33 Å, none of the V2–V2 pairs at 2.36 Å, all of the V3–V4 pairs at 2.48 Å and none of the Ni–V1 pairs at 2.69 Å (0.2 to 0.5 μB on V and 0.5 μB on Ni)", "energy_meV_per_magnetic_atom": 0}]}, "ground_state": {"method": "r²SCAN", "program": "dft", "energy_above_hull_meV_per_atom": 57}, "notes_on_the_results": {"notes": ["By their coarse meshes of k-points, the list's energies can be several meV off.", "Spins are opposed in all of the V3–V3 pairs at 2.29 Å and in all of the V1–V1 pairs at 2.33 Å.", "This is the lowest state found from 75 collinear starts. The list's distances and energies, per V, are from rougher runs with fewer k-points, on the structure relaxed from parallel spins. With the two compared states relaxed and with the full k-points, this state lies 18.9 meV per V below the state that parallel spins led to. The order that is lowest in the list ends 2.6 meV per V above this one. Some spins of a parallel start turned over by themselves, so there is no relaxed parallel state to compare with. The list leaves out further states, from −6.7 up.", "In its magnetic order, a distortion strains the crystal by up to 0.3% and shifts atoms by up to 0.08 Å, which is averaged out in the structure that is given."]}}